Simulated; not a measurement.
{"material": "P-3m1 CaCd₂As₂(10-11) on P4₂/ncm AuI(001)", "family": "junctions of semiconductors and insulators", "design": {"substrate": "AuI", "film": "CaCd2As2", "fit": 1}, "method": "One abrupt interface between two stoichiometric slabs in vacuum, at 0 K, with the film strained to the substrate. Indices are on the axes of each space group's standard setting. Each crystal was relaxed beforehand in r²SCAN+rVV10 in VASP. The learned potential PET-MAD ranked its faces and endings, and with D3 chose the arrangement, and but for magnetic metals and some other magnets set the film's thinning and inner displacements and each slab's far face, which DFT holds as they are. r²SCAN+rVV10 in our DFT code (PAW, 480 eV, dipole correction) relaxed up to 6 Å on each side of the interface, and the same atoms of each slab alone, for up to three pairs of endings. The values are those of the pair with the highest work of separation less the cost of its two cuts, which is the potential's less what the bare slabs gain in DFT. Band edges are those of the unstrained bulk crystals in HSE06, plus any spin–orbit shift from r²SCAN in VASP, lined up by the atoms' potentials in each slab's middle, and followed to the interface along any field there.", "check_against_measurements": {"summary": "The valence offsets were compared with published measurements on 103 pairs, whatever face was measured, and the conduction offsets on 40, many of them derived from measured gaps. They were 0.91 and 0.93 eV off (root mean square). Half of the valence offsets were within 0.38 eV, but 19 missed by over 1 eV, and the worst by 3.9 eV. Sorted afterwards, those with a face that is said to be made neutral by a partly filled plane, or with a warning of a field, did no better than predicting no change, and those with a gap of over 6 eV were about 1.2 eV off. The work and the dipole are unchecked. About a fifth of the library was added after this comparison: most of its magnets, ordered alloys and semimetals, every crystal of over 24 atoms, and those with Pr, Nd or a noble gas.", "properties": {"valence offset": {"bar": "missed, with a mean error in a change of 0.92 eV, against a bar of 0.35 and 1.76 for predicting no change", "least_change_taken_as_resolved": "0.95 eV"}, "conduction offset": {"bar": "missed, with a mean error in a change of 0.70 eV, against a bar of 0.35 and 1.42 for predicting no change", "least_change_taken_as_resolved": "0.95 eV"}}}, "warnings": ["Nothing tests how far the two crystals would react in time, or whether this interface could be grown. Other faces, endings or oxygen contents can give very different values."], "substrate": {"formula": "AuI", "space_group": "P4_2/ncm", "lattice_lengths_A": [4.278, 4.278, 13.999], "face": "(001)", "cells_in_the_ending": 1, "outer_planes_before_relaxing": "I, Au₂ at 2.1 Å", "on_the_relaxed_bare_face": "each element's outermost atom lies at a depth of 0.0 Å for I and 2.2 Å for Au", "hse06_gap_eV": 2.1, "r2scan_rvv10_gap_without_spin_orbit_coupling_eV": 1.67, "spin_orbit_coupling_included": true, "bare_ionisation_energy_eV": 5.13, "bare_electron_affinity_eV": 3.03}, "film": {"formula": "CaCd2As2", "space_group": "P-3m1", "lattice_lengths_A": [4.398, 4.398, 7.155], "face": "(10-11)", "cells_in_the_ending": 1, "outer_planes_before_relaxing": "Cd, As at 0.7 Å, Ca at 1.0 Å, As at 1.3 Å", "on_the_relaxed_bare_face": "each element's outermost atom lies at a depth of 0.0 Å for Cd, 0.1 Å for As and 0.6 Å for Ca", "note": "The lattice lengths are the unstrained crystal's, and the bare levels the strained film's.", "hse06_gap_eV": 0.91, "r2scan_rvv10_gap_without_spin_orbit_coupling_eV": 0.77, "spin_orbit_coupling_included": true, "bare_ionisation_energy_eV": 4.12, "bare_electron_affinity_eV": 3.22}, "fit": "3 cells of CaCd₂As₂(10-11) on 6 of AuI(001), with [2-1-1-3] along [100], in 109.8 Å² and 177 atoms; the film is strained by +4.4% and −1.7% in the plane and −0.6% along its normal", "values": {"valence_offset_eV": 1.25, "conduction_offset_eV": 0.05, "work_of_separation_J_per_m2": 0.28, "shortest_distance_across_A": 3.22, "interface_dipole_eV": 0.24, "alignment": "between types I and II, as the two conduction edges are nearly level"}, "standard_errors": {}, "definitions": {"valence_offset_eV": "The film's valence edge less the substrate's.", "conduction_offset_eV": "The film's conduction edge less the substrate's.", "work_of_separation_J_per_m2": "The energy to part the interface into two relaxed slabs, with the film still strained.", "shortest_distance_across_A": "The shortest distance between an atom of the substrate and one of the film.", "interface_dipole_eV": "How far joining raises the film's levels against the substrate's, from where a common vacuum level puts them."}, "search": ["the learned potential PET-MAD, with D3's dispersion, relaxed 32 placings, and has a work of separation of 0.35 J/m² for this one", "AuI ends, before relaxing and in one cell of its face, in I, Au₂ at 2.1 Å", "CaCd₂As₂ ends, before relaxing and in one cell of its face, in Cd, As at 0.7 Å, Ca at 1.0 Å, As at 1.3 Å"], "other_endings": [], "bonding": "shortest distance across 3.22 Å (Cd–I, the film's atom first); contacts within 1.17 times their covalent radii and 0.7 Å of both atoms' shortest: Cd–I 0.9 per nm² at 3.22 Å, Ca–I 1.8 per nm² at 3.53–3.67 Å", "structure": {"cell_A": [[-8.555, 0.0, 0.0], [-4.278, -12.833, 0.0], [0.0, 0.0, 56.0]], "symbols": "I Au Au I I Au Au I I Au Au I I Au Au I I Au Au I I Au Au I I Au Au I I Au Au I I Au Au I I Au Au I I Au Au I I Au Au I I Au Au I I Au Au I I Au Au I I Au Au I I Au Au I I Au Au I Cd As Ca As Cd Cd As Ca As Cd Cd As Ca As Cd Cd As Ca As Cd Cd As Ca As Cd Cd As Ca As Cd Cd As Ca As Cd Cd As Ca As Cd Cd As Ca As Cd Cd As Ca As Cd Cd As Ca As Cd Cd As Ca As Cd Cd As Ca As Cd Cd As Ca As Cd Cd As Ca As Cd Cd As Ca As Cd Cd As Ca As Cd Cd As Ca As Cd Cd As Ca As Cd Cd As Ca As Cd Cd As Ca As Cd", "substrate_atoms": 72, "positions_from_the_learned_potential_A": [[-8.56, -6.41, 6.83], [-7.49, -7.48, 8.99], [-5.34, -5.35, 8.99], [-6.42, -8.56, 11.15], [-8.56, -6.42, 13.86], [-5.35, -7.49, 16.01], [-7.49, -5.35, 16.01], [-6.42, -8.56, 18.15], [-8.58, -6.49, 20.91], [-7.49, -7.55, 23.08], [-5.48, -5.34, 23.04], [-6.42, -8.59, 25.3], [-8.56, -2.13, 6.83], [-7.49, -3.21, 8.99], [-5.34, -1.07, 8.99], [-6.42, -4.28, 11.15], [-8.56, -2.14, 13.86], [-5.35, -3.21, 16.01], [-7.49, -1.07, 16.01], [-6.42, -4.28, 18.15], [-8.56, -2.16, 20.88], [-7.55, -3.23, 23.07], [-5.33, -1.1, 22.97], [-6.56, -4.35, 25.28], [-4.28, -6.41, 6.83], [-3.21, -7.48, 8.99], [-9.62, -5.35, 8.99], [-10.69, -8.56, 11.15], [-4.28, -6.42, 13.86], [-9.62, -7.49, 16.01], [-3.21, -5.35, 16.01], [-10.69, -8.56, 18.15], [-4.39, -6.33, 20.84], [-3.28, -7.46, 22.92], [-9.69, -5.34, 23.0], [-10.74, -8.63, 25.01], [-4.28, -2.13, 6.83], [-3.21, -3.21, 8.99], [-1.07, -1.07, 8.99], [-2.14, -4.28, 11.15], [-4.28, -2.14, 13.86], [-1.07, -3.21, 16.01], [-3.21, -1.07, 16.01], [-2.14, -4.28, 18.15], [-4.3, -2.13, 20.77], [-3.29, -3.21, 22.95], [-1.07, -1.1, 23.05], [-2.43, -4.4, 25.14], [-8.56, -10.69, 6.83], [-7.49, -11.76, 8.99], [-5.34, -9.62, 8.99], [-2.14, 0.0, 11.15], [-8.56, -10.69, 13.86], [-5.35, -11.76, 16.01], [-7.49, -9.62, 16.01], [-2.14, 0.0, 18.15], [-8.43, -10.8, 20.81], [-7.41, -11.83, 23.03], [-5.39, -9.65, 23.07], [-2.13, -0.08, 25.26], [-4.28, -10.69, 6.83], [-11.77, -11.76, 8.99], [-9.62, -9.62, 8.99], [-6.42, 0.0, 11.15], [-4.28, -10.69, 13.86], [-9.62, -11.76, 16.01], [-3.21, -9.62, 16.01], [-6.42, 0.0, 18.15], [-4.23, -10.67, 20.93], [-11.7, -11.81, 23.03], [-9.54, -9.72, 22.92], [-6.36, -0.11, 25.2], [-8.96, -3.83, 49.17], [-2.47, -5.56, 49.06], [-3.76, -2.9, 48.58], [-6.48, -4.5, 48.44], [-8.39, -6.28, 47.56], [-2.78, -5.53, 46.38], [-3.4, -2.99, 45.64], [-6.16, -4.57, 45.35], [-8.94, -6.16, 44.96], [-9.53, -3.61, 44.34], [-3.81, -2.9, 42.99], [-5.84, -4.62, 42.33], [-8.6, -6.22, 41.99], [-1.38, -3.55, 41.66], [-3.41, -5.27, 41.0], [-6.25, -4.56, 39.65], [-8.28, -6.29, 38.98], [-9.62, -3.61, 38.65], [-3.82, -5.22, 38.32], [-4.43, -2.66, 37.66], [-8.69, -6.23, 36.31], [-9.3, -3.68, 35.64], [-3.5, -5.28, 35.31], [-4.84, -2.61, 34.98], [-6.88, -4.33, 34.31], [-9.71, -3.62, 32.97], [-3.19, -5.34, 32.36], [-4.52, -2.65, 31.94], [-7.28, -4.24, 31.66], [-9.32, -5.99, 30.98], [-3.68, -5.19, 29.73], [-4.21, -2.7, 28.87], [-6.93, -4.31, 28.66], [-9.67, -5.93, 28.35], [-1.75, -3.35, 27.99], [-10.39, -8.11, 49.17], [-3.89, -9.83, 49.06], [-5.19, -7.17, 48.58], [-7.9, -8.78, 48.44], [-9.82, -10.56, 47.56], [-4.21, -9.81, 46.38], [-4.82, -7.27, 45.64], [-7.59, -8.85, 45.35], [-10.36, -10.43, 44.96], [-10.95, -7.89, 44.34], [-5.23, -7.18, 42.99], [-7.26, -8.9, 42.33], [-10.02, -10.5, 41.99], [-2.8, -7.83, 41.66], [-4.84, -9.55, 41.0], [-7.68, -8.84, 39.65], [-9.71, -10.57, 38.98], [-11.04, -7.89, 38.65], [-5.25, -9.5, 38.32], [-5.86, -6.94, 37.66], [-10.12, -10.51, 36.31], [-10.73, -7.95, 35.64], [-4.93, -9.56, 35.31], [-6.27, -6.88, 34.98], [-8.3, -8.61, 34.31], [-11.14, -7.9, 32.97], [-4.62, -9.62, 32.37], [-5.94, -6.93, 31.95], [-8.71, -8.53, 31.66], [-10.77, -10.27, 30.98], [-5.12, -9.51, 29.74], [-5.65, -6.98, 28.92], [-8.34, -8.6, 28.63], [-11.16, -10.21, 28.35], [-3.19, -7.63, 28.09], [-11.81, -12.39, 49.17], [-1.04, -1.28, 49.06], [-6.61, -11.45, 48.58], [-5.05, -0.22, 48.44], [-6.97, -2.0, 47.56], [-1.36, -1.25, 46.38], [-6.25, -11.55, 45.64], [-4.74, -0.3, 45.35], [-7.51, -1.88, 44.96], [-12.38, -12.16, 44.34], [-6.66, -11.45, 42.99], [-4.41, -0.34, 42.33], [-7.17, -1.95, 41.99], [-4.23, -12.11, 41.66], [-1.99, -1.0, 41.0], [-4.82, -0.29, 39.65], [-6.86, -2.01, 38.98], [-12.47, -12.17, 38.65], [-2.4, -0.94, 38.32], [-7.28, -11.22, 37.66], [-7.27, -1.95, 36.31], [-12.15, -12.23, 35.64], [-2.08, -1.0, 35.31], [-7.69, -11.16, 34.98], [-5.45, -0.05, 34.31], [-12.56, -12.18, 32.97], [-1.77, -1.07, 32.37], [-7.38, -11.21, 31.96], [-10.13, -12.81, 31.66], [-7.92, -1.7, 30.97], [-2.26, -0.95, 29.73], [-7.09, -11.26, 28.93], [-5.51, -0.04, 28.64], [-8.27, -1.63, 28.32], [-4.67, -11.92, 27.94]], "relaxed_positions_A": [[-8.56, -6.41, 6.83], [-7.49, -7.48, 8.99], [-5.34, -5.35, 8.99], [-6.42, -8.56, 11.15], [-8.56, -6.42, 13.86], [-5.35, -7.49, 16.01], [-7.49, -5.35, 16.01], [-6.42, -8.56, 18.15], [-8.55, -6.47, 20.92], [-7.47, -7.56, 23.07], [-5.44, -5.36, 23.05], [-6.37, -8.54, 25.27], [-8.56, -2.13, 6.83], [-7.49, -3.21, 8.99], [-5.34, -1.07, 8.99], [-6.42, -4.28, 11.15], [-8.56, -2.14, 13.86], [-5.35, -3.21, 16.01], [-7.49, -1.07, 16.01], [-6.42, -4.28, 18.15], [-8.57, -2.16, 20.9], [-7.56, -3.23, 23.07], [-5.34, -1.1, 22.98], [-6.54, -4.34, 25.23], [-4.28, -6.41, 6.83], [-3.21, -7.48, 8.99], [-9.62, -5.35, 8.99], [-10.69, -8.56, 11.15], [-4.28, -6.42, 13.86], [-9.62, -7.49, 16.01], [-3.21, -5.35, 16.01], [-10.69, -8.56, 18.15], [-4.35, -6.37, 20.87], [-3.21, -7.52, 22.93], [-9.68, -5.36, 23.01], [-10.73, -8.69, 25.03], [-4.28, -2.13, 6.83], [-3.21, -3.21, 8.99], [-1.07, -1.07, 8.99], [-2.14, -4.28, 11.15], [-4.28, -2.14, 13.86], [-1.07, -3.21, 16.01], [-3.21, -1.07, 16.01], [-2.14, -4.28, 18.15], [-4.3, -2.14, 20.79], [-3.29, -3.22, 22.97], [-1.11, -1.11, 23.06], [-2.37, -4.4, 25.12], [-8.56, -10.69, 6.83], [-7.49, -11.76, 8.99], [-5.34, -9.62, 8.99], [-2.14, 0.0, 11.15], [-8.56, -10.69, 13.86], [-5.35, -11.76, 16.01], [-7.49, -9.62, 16.01], [-2.14, 0.0, 18.15], [-8.45, -10.8, 20.82], [-7.45, -11.83, 23.04], [-5.4, -9.65, 23.07], [-2.14, -0.05, 25.24], [-4.28, -10.69, 6.83], [-11.77, -11.76, 8.99], [-9.62, -9.62, 8.99], [-6.42, 0.0, 11.15], [-4.28, -10.69, 13.86], [-9.62, -11.76, 16.01], [-3.21, -9.62, 16.01], [-6.42, 0.0, 18.15], [-4.26, -10.7, 20.94], [-11.7, -11.81, 23.03], [-9.56, -9.7, 22.91], [-6.42, -0.15, 25.18], [-8.96, -3.82, 49.19], [-2.46, -5.54, 49.08], [-3.76, -2.88, 48.6], [-6.47, -4.48, 48.46], [-8.39, -6.26, 47.59], [-2.78, -5.52, 46.4], [-3.39, -2.97, 45.66], [-6.16, -4.56, 45.37], [-8.93, -6.14, 44.98], [-9.52, -3.59, 44.36], [-3.8, -2.88, 43.01], [-5.83, -4.6, 42.35], [-8.59, -6.21, 42.02], [-1.37, -3.53, 41.69], [-3.41, -5.26, 41.02], [-6.25, -4.55, 39.67], [-8.28, -6.27, 39.0], [-9.61, -3.6, 38.67], [-3.82, -5.2, 38.34], [-4.43, -2.65, 37.68], [-8.69, -6.21, 36.33], [-9.3, -3.66, 35.66], [-3.5, -5.26, 35.33], [-4.84, -2.59, 35.0], [-6.87, -4.31, 34.34], [-9.71, -3.6, 32.99], [-3.19, -5.33, 32.35], [-4.52, -2.64, 31.97], [-7.27, -4.22, 31.68], [-9.33, -5.96, 30.97], [-3.73, -5.18, 29.73], [-4.21, -2.69, 28.82], [-6.94, -4.31, 28.74], [-9.64, -5.93, 28.31], [-1.72, -3.34, 28.09], [-10.38, -8.09, 49.19], [-3.89, -9.82, 49.08], [-5.18, -7.16, 48.6], [-7.9, -8.76, 48.46], [-9.82, -10.54, 47.59], [-4.21, -9.79, 46.4], [-4.82, -7.25, 45.66], [-7.59, -8.84, 45.37], [-10.36, -10.42, 44.98], [-10.95, -7.87, 44.36], [-5.23, -7.16, 43.01], [-7.26, -8.88, 42.35], [-10.02, -10.48, 42.02], [-2.8, -7.81, 41.69], [-4.84, -9.53, 41.02], [-7.67, -8.83, 39.67], [-9.7, -10.55, 39.0], [-11.04, -7.87, 38.67], [-5.24, -9.48, 38.34], [-5.86, -6.92, 37.68], [-10.12, -10.49, 36.33], [-10.72, -7.94, 35.66], [-4.93, -9.54, 35.33], [-6.26, -6.87, 35.0], [-8.3, -8.59, 34.34], [-11.14, -7.88, 32.99], [-4.62, -9.61, 32.35], [-5.95, -6.91, 31.98], [-8.7, -8.51, 31.67], [-10.77, -10.24, 30.99], [-5.17, -9.49, 29.74], [-5.65, -6.97, 28.85], [-8.37, -8.6, 28.72], [-11.1, -10.2, 28.32], [-3.18, -7.62, 28.15], [-11.81, -12.37, 49.19], [-1.04, -1.26, 49.08], [-6.61, -11.43, 48.6], [-5.05, -0.21, 48.46], [-6.96, -1.98, 47.59], [-1.35, -1.24, 46.4], [-6.24, -11.53, 45.66], [-4.73, -0.28, 45.37], [-7.51, -1.86, 44.98], [-12.37, -12.15, 44.36], [-6.65, -11.44, 43.01], [-4.41, -0.33, 42.35], [-7.17, -1.93, 42.02], [-4.23, -12.09, 41.69], [-1.99, -0.98, 41.02], [-4.82, -0.27, 39.67], [-6.85, -1.99, 39.0], [-12.46, -12.15, 38.67], [-2.39, -0.92, 38.34], [-7.28, -11.2, 37.68], [-7.26, -1.94, 36.33], [-12.15, -12.22, 35.66], [-2.08, -0.98, 35.33], [-7.69, -11.14, 35.0], [-5.45, -0.04, 34.34], [-12.56, -12.16, 32.99], [-1.76, -1.05, 32.35], [-7.38, -11.2, 31.98], [-10.13, -12.79, 31.68], [-7.92, -1.67, 30.96], [-2.31, -0.93, 29.74], [-7.08, -11.26, 28.85], [-5.5, -0.02, 28.73], [-8.22, -1.64, 28.28], [-4.61, -11.91, 28.06]], "largest_force_eV_per_A": 0.017}, "run_times": ["structure search with the learned potential PET-MAD and D3 (177 atoms): 162 s on 16 vCPUs (AMD EPYC).", "r²SCAN+rVV10 potentials and edges of a bulk crystal in our DFT code, 2 runs (5 to 8 atoms): 4 to 5 s each on 16 vCPUs (AMD EPYC).", "HSE06 band edges of a bulk crystal in our DFT code, 2 runs (5 to 8 atoms): 9 to 18 s each on 16 vCPUs (AMD EPYC).", "r²SCAN+rVV10 relaxation of a slab in our DFT code, 3 runs (72 to 177 atoms): 117 to 898 s each on 16 vCPUs (AMD EPYC, Intel Xeon).", "r²SCAN+rVV10 single point of a slab in our DFT code, 3 runs (72 to 177 atoms): 115 to 673 s each on 16 vCPUs (Intel Xeon)."]}